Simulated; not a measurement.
{"formula": "Nb2Ni9Ag", "space_group": "P4/mmm", "property": "Bader charges", "method": {"name": "r²SCAN, with Bader's analysis of the density", "program": "our DFT code", "known_error": "In our tests on over 100 crystals, our DFT code's and VASP's mean charges of an element differed by 0.01 e in the median, and by about 0.3 e at most, in perchlorates, where our DFT code's match a calculation with all the electrons."}, "notes": ["Sites are numbered by element in the order of the structure's list, and are given only where an element's atoms differ by 0.05 e or more.", "A Bader charge is not an oxidation state: in a salt it's usually smaller, and in an alloy it also counts how the atoms share the space.", "Our own script averages the atoms' charges, and gives any maximum of the density on a bond between two like atoms of a non-metal or metalloid to those atoms.", "Electrons between the atoms, as in an electride, count as an atom's unless the density has a maximum there."], "caution": "The crystal's structure or ground state is in some doubt; see the notes after the results.", "values": {"mean_charges_e": {"Nb": 1.27, "Ni": -0.26, "Ag": -0.17}, "charges_of_unlike_sites_e": {"Ni1": 0.04, "Ni2": -0.39, "Ni3": -0.39, "Ni4": -0.21}, "mean_basin_volumes_Å3": {"Nb": 12.1, "Ni": 11.7, "Ag": 14.7}}, "structure": {"cell": {"a": 3.641, "c": 10.911}, "sites": [["Nb", "2g", 0, 0, 0.3279], ["Ni", "1c", 0.5, 0.5, 0], ["Ni", "2e", 0, 0.5, 0.5], ["Ni", "2h", 0.5, 0.5, 0.3375], ["Ni", "4i", 0, 0.5, 0.1725], ["Ag", "1a", 0, 0, 0]], "relaxed_in": "r²SCAN", "starting_structure": "a guess, made by putting other elements into a known structure and scaling its cell"}, "ground_state": {"method": "r²SCAN", "program": "our DFT code", "energy_above_hull_meV_per_atom": 78, "magnetic_order": "antiferromagnetic"}, "notes_on_the_results": {"notes": ["The remaining notes are on the crystal's structure and ground state.", "Only some starts reach its moments, and DFT often gives such a metal moments that the real one lacks, so this one's may not be real."]}, "run_times": {"this_property": ["Our DFT code, r²SCAN single point with Bader charges (24 atoms, 400 k-points, spin-polarised): 75 s on 16 vCPUs (AMD EPYC)."]}}